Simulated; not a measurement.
{"property": "local vibrational modes of a defect", "host": "4H-SiC", "formula": "SiC", "defect": "Mg on a site of Si paired with vanadium (V, which isn't a vacancy) on a site of Si", "symbol": "Mg_Si–V_Si", "charge": "-1", "space_group_of_the_host": "P6_3mc", "series": ["Local modes of Mg on a site of Si paired with another defect, in 4H-SiC", "Local modes of Mg_Si–V_Si in 4H-SiC, by charge", "Local modes of Mg_Si–V_Si(-1) across hosts"], "method": "Every value is calculated by DFT, and not measured, in the plane-wave PAW program VASP 6.6.1, and is in the meta-GGA r²SCAN unless it's under another method's name. The cell has 96 sites, on the lattice of r²SCAN in our DFT code, with one mean-value k-point, a cutoff of 500 eV and the PAW files C_GW_new, Mg, Si and V_sv_GW. Its charge has a uniform background, and its forces no correction for that. Each run began with a rough one in PBEsol, from neutral atoms, whose mismatch in charge can set off a BRMIX warning there. The form and spin that it starts from were the lowest at this charge in HSE06, in a search of many sites, shapes and spins in our DFT code, on an earlier build, in which this charge is stable for some Fermi levels. That leaves out states whose carrier spreads into the host's bands. Such a search misses a lower form in about 4% of cases. r²SCAN relaxed that start, and moved the light atom (Mg#1) by ±0.02 Å along three axes. The other force constants began as the perfect supercell's in r²SCAN, with guessed springs for new bonds. Those that a local mode needs were then calculated, by further moves along it, until at least 95% of it lay along calculated moves. That analysis is by our own code. To compare methods, the screened hybrid HSE06 and the GGAs PBEsol and RPBE were each set to relax the defect in that cell, and to move it there along the highest of those modes, up to three (only the highest of a degenerate set), allowing for a small change in their shape. All keep that one lattice. Each method's own would change its values. There is no dispersion term, spin–orbit coupling, temperature or zero-point expansion of the lattice.", "lab_check": "For modes of heavier atoms, r²SCAN passed a check against 45 measured lines in semiconductors, with none in an oxide. It found no mode for one. Its harmonic values of the rest were 2.0% off on average and 9% at worst, and its changes between defects in one host were 8% off, with the right sign in 269 of the 270 that were over 3%. HSE06 was about 2% off, and PBEsol and RPBE 3 to 4% too low. Over both H and heavier atoms, 45 isotope shifts were 4.6% off. Most of the measured lines were read in abstracts, reviews and tables, and no mode in a gap of the host's bands was among them.", "known_error": "In 95 defects in oxides, nitrides and other crystals with wide gaps, a cell of about twice this size changed local modes by 0.5% on average and 2.6% at most, but for one that relaxed otherwise. A 2×2×2 k-mesh changed those of about 120 defects by 0.2% on average and 3% at most. Harder PAW files at 950 eV changed 115 defects' modes by 0.5% on average and 7% at most. Moving every atom changed three defects' by at most 0.2%. A mode near a band's edge can count as local in one cell and not in another, and one can be missed if it's weakly localised, above all in a gap, or if it lies mostly on a displaced neighbour. Under 1,000 cm⁻¹ HSE06's values, which come from its forces, are now and then rough. ", "definitions": "A local mode here lies outside the perfect crystal's phonon bands (over 1% above their top, or in a gap and 2.5% clear of them), and has at least 30% of its kinetic energy on the light atoms and their neighbours. The defect's other atoms may have modes of their own, which are given apart, and only where they were calculated and lie over 2% above the bands. The point group is that of the atoms within about 3 Å of the defect, to 0.05 Å. Modes that it makes degenerate are given as one, at their mean, since the cell's shape and its k-points can split them, and can lower the point group too. Wavenumbers are harmonic unless they're called anharmonic, and are for each element's commonest isotope. Whether a mode shows in infrared absorption or Raman scattering isn't calculated. A light atom's force constants and own wavenumbers are with every other atom held, along its three principal axes, and aren't lines of a spectrum. Its quartiles are those of the wavenumbers among which its kinetic energy along that axis is shared once all atoms move. Inside the host's bands these are rough, since they rest mostly on the perfect crystal's force constants, and are no sharp lines. A small v is a vacancy.", "notes": ["In the search r²SCAN preferred a somewhat different structure, so in r²SCAN this one may be metastable."], "structure_in_r²SCAN": {"shape": "One Mg lies on a 4-fold site of Si, with 4 C at 2.07 to 2.13 Å. One V lies on a 4-fold site of Si, with 4 C at 1.82 to 1.96 Å. Those two atoms are 3.09 Å apart.", "point_group": "Cs", "atoms_Å": {"Mg#1": "0.000 0.000 0.000", "C#2": "-1.713 0.963 -0.638", "C#3": "1.712 0.965 -0.640", "C#4": "0.000 -0.036 2.094", "C#5": "-0.001 -2.021 -0.678", "V#6": "-0.004 -1.837 -2.486", "Si#7": "-1.566 -2.723 0.036", "Si#8": "1.564 -2.722 0.037", "C#9": "0.001 0.035 -3.080"}, "largest_force_left_eV/Å": 0.005}, "electrons_in_r²SCAN": {"net_spin_μB": 0, "least_gap_within_one_spin_at_the_k_point_eV": 1.59, "energies_of_other_net_spins_above_it_unrelaxed_eV": {"2 μB": 1.62}}, "top_of_the_host's_phonon_bands_in_r²SCAN": "956 cm⁻¹, from the force constants of a perfect cell of 160 sites. Those lack the long-range field of the longest longitudinal optical waves, which may lie higher, or in a gap. Without that field a gap among the optical bands can also close, and a mode in it then isn't listed.", "local_modes": [{"r²SCAN_wavenumber_cm⁻¹": 968, "degeneracy": 1, "lies": "1% above the host's phonon bands, but so near them that the longest longitudinal optical waves, which the cell lacks, may reach it", "motion": "It's mostly a motion of other atoms, with under a tenth of its kinetic energy on Mg#1.", "shares_of_its_kinetic_energy": {"C#2": 0.31, "C#3": 0.28}, "moves_for_a_longest_of_1": {"C#2": "-0.59 -0.78 0.22", "C#3": "0.57 -0.73 0.24", "C#4": "-0.01 -0.19 0.00", "C#5": "0.00 -0.02 0.14", "C#9": "0.00 -0.13 -0.04"}, "by_method_cm⁻¹": {"r²SCAN": 968, "HSE06": 976, "PBEsol": 952, "RPBE": 958}, "methods'_range_as_%_of_their_mean": 2.5}, {"r²SCAN_wavenumber_cm⁻¹": 714, "degeneracy": 1, "lies": "in the gap between the host's phonon bands, from 627 to 740 cm⁻¹", "motion": "It's mostly a motion of other atoms, with under a tenth of its kinetic energy on Mg#1.", "shares_of_its_kinetic_energy": {"C#9": 0.27, "C#2": 0.26, "V#6": 0.03, "Mg#1": 0.03}, "moves_for_a_longest_of_1": {"Mg#1": "0.16 -0.15 0.03", "C#2": "-0.80 0.45 -0.33", "C#3": "0.17 0.08 -0.03", "C#4": "-0.01 0.01 0.26", "C#5": "-0.07 0.19 -0.04", "V#6": "-0.05 -0.15 0.02", "Si#8": "0.02 -0.04 0.03", "C#9": "-0.29 0.95 0.11"}, "changes_of_bonds_with_those_moves": {"Mg#1–C#2": 1.18, "Mg#1–C#3": 0.14, "Mg#1–C#4": 0.22, "Mg#1–C#5": -0.3}, "isotopes_in_r²SCAN": [{"change": "²⁶Mg in place of ²⁴Mg at Mg#1", "wavenumber_cm⁻¹": 714, "shift_cm⁻¹": -0.6}], "by_method_cm⁻¹": {"r²SCAN": 714, "HSE06": 715, "PBEsol": 700, "RPBE": 704}, "methods'_range_as_%_of_their_mean": 2.1}, {"r²SCAN_wavenumber_cm⁻¹": 709, "degeneracy": 1, "lies": "in the gap between the host's phonon bands, from 627 to 740 cm⁻¹", "motion": "It's mostly a motion of other atoms, with under a tenth of its kinetic energy on Mg#1.", "shares_of_its_kinetic_energy": {"C#3": 0.21, "C#2": 0.17, "C#9": 0.13, "Mg#1": 0.06}, "moves_for_a_longest_of_1": {"Mg#1": "-0.38 -0.02 -0.01", "C#2": "0.72 -0.42 0.36", "C#3": "0.81 0.45 -0.38", "C#4": "0.02 0.00 0.06", "C#5": "-0.06 0.05 -0.03", "V#6": "-0.09 -0.02 0.01", "Si#8": "0.04 -0.03 -0.01", "C#9": "-0.77 0.22 0.04"}, "changes_of_bonds_with_those_moves": {"Mg#1–C#2": -1.21, "Mg#1–C#3": 1.32}, "isotopes_in_r²SCAN": [{"change": "²⁶Mg in place of ²⁴Mg at Mg#1", "wavenumber_cm⁻¹": 708, "shift_cm⁻¹": -1.8}], "by_method_cm⁻¹": {"r²SCAN": 709, "HSE06": 709, "PBEsol": 694, "RPBE": 702}, "methods'_range_as_%_of_their_mean": 2.2}, {"r²SCAN_wavenumber_cm⁻¹": 701, "degeneracy": 1, "lies": "in the gap between the host's phonon bands, from 627 to 740 cm⁻¹", "motion": "It's mostly a motion of other atoms, with under a tenth of its kinetic energy on Mg#1.", "shares_of_its_kinetic_energy": {"C#4": 0.54, "Mg#1": 0.05, "C#9": 0.02}, "moves_for_a_longest_of_1": {"Mg#1": "0.00 0.05 -0.20", "C#2": "0.08 -0.05 0.04", "C#3": "-0.09 -0.05 0.04", "C#4": "0.00 0.05 1.00", "C#5": "0.01 -0.12 -0.02", "C#9": "0.01 -0.17 0.12"}, "changes_of_bonds_with_those_moves": {"Mg#1–C#2": -0.19, "Mg#1–C#3": -0.2, "Mg#1–C#4": 1.2, "Mg#1–C#5": 0.1}, "isotopes_in_r²SCAN": [{"change": "²⁶Mg in place of ²⁴Mg at Mg#1", "wavenumber_cm⁻¹": 700, "shift_cm⁻¹": -1.2}, {"change": "¹³C in place of ¹²C at C#4", "wavenumber_cm⁻¹": 685, "shift_cm⁻¹": -15.7}]}, {"r²SCAN_wavenumber_cm⁻¹": 647, "degeneracy": 1, "lies": "in the gap between the host's phonon bands, from 627 to 740 cm⁻¹", "motion": "It's mostly a motion of other atoms, with under a tenth of its kinetic energy on Mg#1.", "shares_of_its_kinetic_energy": {"C#5": 0.51, "Si#7": 0.09, "Si#8": 0.09, "Mg#1": 0.03, "V#6": 0.02, "C#9": 0.02}, "moves_for_a_longest_of_1": {"Mg#1": "0.00 0.14 0.10", "C#2": "-0.04 0.02 0.00", "C#4": "0.00 -0.01 -0.11", "C#5": "0.00 -0.97 -0.26", "V#6": "0.00 -0.01 0.10", "Si#7": "0.15 0.21 -0.07", "Si#8": "-0.15 0.21 -0.07", "C#9": "-0.01 0.17 0.11"}, "changes_of_bonds_with_those_moves": {"Mg#1–C#4": -0.21, "Mg#1–C#5": 1.17}, "isotopes_in_r²SCAN": [{"change": "²⁶Mg in place of ²⁴Mg at Mg#1", "wavenumber_cm⁻¹": 646, "shift_cm⁻¹": -0.8}, {"change": "¹³C in place of ¹²C at C#5", "no_value": "It then mixes with other modes, or no longer counts as local."}]}], "light_atoms_in_r²SCAN": [{"atom": "Mg#1", "neighbours_Å": {"C#2": 2.066, "C#3": 2.067, "C#4": 2.095, "C#5": 2.131}, "principal_axes": [{"axis": "-1.00 0.00 0.00", "force_constant_eV/Å²": 15.4, "own_wavenumber_cm⁻¹": 418, "quartiles_cm⁻¹": [260, 330, 490]}, {"axis": "0.00 -0.71 0.70", "force_constant_eV/Å²": 13.4, "own_wavenumber_cm⁻¹": 390, "quartiles_cm⁻¹": [230, 310, 420]}, {"axis": "0.00 0.70 0.71", "force_constant_eV/Å²": 12.2, "own_wavenumber_cm⁻¹": 371, "quartiles_cm⁻¹": [240, 320, 420]}]}], "bonds_by_method_Å": {"mean from Mg#1 to C#2, C#3, C#4 and C#5": {"r²SCAN": 2.09, "HSE06": 2.094, "PBEsol": 2.092, "RPBE": 2.09}}, "host_crystal": {"primitive_cell_Å": ["3.0779 0.0000 0.0000", "-1.5390 2.6655 0.0000", "0.0000 0.0000 10.0772"], "supercell_matrices": {"96 sites": [[4, 2, 0], [-2, 2, 0], [1, 2, 1]]}}, "run_times": ["r²SCAN relaxation, force constants and local modes, in VASP, in the small cell (96 atoms): 7,547 s on 16 vCPUs (AMD EPYC).", "HSE06 relaxation and displacements, in VASP, in the small cell, begun again by direct minimisation as density mixing had failed (96 atoms): 6,632 s on 32 vCPUs (AMD EPYC).", "PBEsol relaxation and displacements, in VASP, in the small cell (96 atoms): 515 s on 16 vCPUs (AMD EPYC).", "RPBE relaxation and displacements, in VASP, in the small cell (96 atoms): 478 s on 16 vCPUs (Intel Xeon).", "r²SCAN single point at another spin, in VASP, in the small cell (96 atoms): 184 s on 16 vCPUs (AMD EPYC)."]}